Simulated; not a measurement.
{"material": "Pm-3n Nb₃Sn(100) on Fm-3m BaSe(100)", "family": "metals on semiconductors and insulators", "design": {"substrate": "BaSe", "film": "Nb3Sn", "fit": 1}, "method": "One abrupt interface between two stoichiometric slabs in vacuum, at 0 K, with the film strained to the substrate. Indices are on the axes of each space group's standard setting. Each crystal was relaxed beforehand in r²SCAN+rVV10 in VASP. The learned potential PET-MAD ranked its faces and endings, and with D3 chose the arrangement, and but for magnetic metals and some other magnets set the film's thinning and inner displacements and each slab's far face, which DFT holds as they are. r²SCAN+rVV10 in our DFT code (PAW, 480 eV, dipole correction) relaxed up to 6 Å on each side of the interface, and the same atoms of each slab alone, for up to three pairs of endings. The values are those of the pair with the highest work of separation less the cost of its two cuts, which is the potential's less what the bare slabs gain in DFT. Band edges are those of the unstrained bulk crystals in HSE06, plus any spin–orbit shift from r²SCAN in VASP, lined up by the atoms' potentials in each slab's middle, and followed to the interface along any field there.", "check_against_measurements": {"summary": "The barriers were compared with published measurements on 249 pairs, whatever face was measured and with a pair's two barriers related by its measured gap, and were 0.45 eV off for electrons and 0.53 for holes (root mean square), with the largest misses on wide gaps. Their differences between two substrates under one metal beat predicting none, though for electrons only narrowly without the gaps of over 5 eV, but those between two metals on one substrate didn't: they were 0.44 eV off against 0.38, though 70% of those measured at 0.2 eV or more had the right sign. The works were compared with those of 62 pairs, mostly from liquid drops on ceramics or glass and then raised by 28% (the median by which the solid metals' calculated surface energies exceed their liquids' measured surface tensions), and were 0.76 J/m² too high on average, most of all on nitrides, SiC and diamond, and their differences were worse than predicting none (1.04 against 0.54 J/m²). The dipole is unchecked. Where two metals' barriers were calculated to differ by 0.65 eV or more, the measured difference was typically a third of that, so a ranking of metals is the calculation's, and may not hold in real contacts. The 25 electron barriers that were calculated at 0.6 eV or less, with 1.5 eV or more for holes, were 0.5 eV too low on average. About a fifth of the library was added after this comparison: most of its magnets, ordered alloys and semimetals, every crystal of over 24 atoms, and those with Pr, Nd or a noble gas. Eleven electron barriers with those metals, seven of them Cr's, were then 0.77 eV off, or 0.43 without Cr on BN, which was 2.2 eV too low. Three more were stopped unfinished.", "properties": {"electron barrier": {"bar": "missed, with an error in a change of substrate of 0.63 eV, against a bar of 0.40 and 1.31 for predicting no change", "least_change_taken_as_resolved": "0.65 eV"}, "hole barrier": {"bar": "missed, with an error in a change of substrate of 0.80 eV, against a bar of 0.40 and 1.71 for predicting no change", "least_change_taken_as_resolved": "0.8 eV"}}, "failed": {"a barrier's change between two metals on one substrate": "an error of 0.44 eV, against a bar of 0.40 and 0.38 for predicting no change", "work of separation": "an error in a change of 1.04 J/m², against a bar of 0.45 and 0.54 for predicting no change"}}, "known_limit": "Against measurements of liquid metals on crystals with a gap, this method's works of separation did worse than predicting no change. They are those of ideal, clean faces, and can be many times the measured ones, above all on diamond, SiC and nitrides. Our DFT code often warns that a k-mesh, which is shifted off Γ, lacks the crystal's symmetry. For 107 bulk crystals with that warning, the HSE06 gaps were within 0.1 eV of VASP's. Its effect on the slabs is untested.", "warnings": ["Nothing tests how far the two crystals would react in time, or whether this interface could be grown. Other faces, endings or oxygen contents can give very different values."], "substrate": {"formula": "BaSe", "space_group": "Fm-3m", "lattice_lengths_A": [6.609, 6.609, 6.609], "face": "(100)", "cells_in_the_ending": 1, "outer_planes_before_relaxing": "BaSe, BaSe at 3.3 Å", "on_the_relaxed_bare_face": "each element's outermost atom lies at a depth of 0.0 Å for Se and 0.0 Å for Ba", "hse06_gap_eV": 2.67, "r2scan_rvv10_gap_without_spin_orbit_coupling_eV": 2.31, "spin_orbit_coupling_included": true, "bare_ionisation_energy_eV": 4.77, "bare_electron_affinity_eV": 2.1}, "film": {"formula": "Nb3Sn", "space_group": "Pm-3n", "lattice_lengths_A": [5.291, 5.291, 5.291], "face": "(100)", "cells_in_the_ending": 1, "outer_planes_before_relaxing": "Nb, Nb₂Sn at 1.3 Å, Nb at 2.6 Å", "on_the_relaxed_bare_face": "each element's outermost atom lies at a depth of 0.0 Å for Nb and 1.0 Å for Sn", "note": "The lattice lengths are the unstrained crystal's, and the bare levels the strained film's.", "bare_work_function_eV": 3.66}, "fit": "4 cells of Nb₃Sn(100) on 5 of BaSe(100), with [001] along [01-3], in 109.2 Å² and 140 atoms; the film is strained by −1.2% and −1.2% in the plane and +1.1% along its normal", "values": {"electron_barrier_eV": 0.38, "hole_barrier_eV": 2.29, "work_of_separation_J_per_m2": 1.02, "shortest_distance_across_A": 2.62, "interface_dipole_eV": 1.18}, "standard_errors": {}, "definitions": {"electron_barrier_eV": "The substrate's conduction edge less the Fermi level.", "hole_barrier_eV": "The Fermi level less the substrate's valence edge.", "work_of_separation_J_per_m2": "The energy to part the interface into two relaxed slabs, with the film still strained.", "shortest_distance_across_A": "The shortest distance between an atom of the substrate and one of the film.", "interface_dipole_eV": "How far joining raises the film's levels against the substrate's, from where a common vacuum level puts them."}, "search": ["the learned potential PET-MAD, with D3's dispersion, relaxed 32 placings of 2 pairs of endings, and has a work of separation of 1.09 J/m² for this one", "BaSe ends, before relaxing and in one cell of its face, in BaSe, BaSe at 3.3 Å", "Nb₃Sn ends, before relaxing and in one cell of its face, in Nb, Nb₂Sn at 1.3 Å, Nb at 2.6 Å"], "other_endings": ["in the same DFT with Nb₃Sn ending in Nb₂Sn, Nb at 1.3 Å, Nb₂Sn at 2.6 Å, which ranks 0.22 J/m² behind: electron barrier 0.39 eV, hole barrier 2.28 eV, dipole +1.64 eV and work of separation 0.89 J/m², with a bare work function of 4.13 eV for Nb₃Sn and Nb–Se nearest across (its joined cell's furthest atom, of Se, moved 0.62 Å)"], "bonding": "shortest distance across 2.62 Å (Nb–Se, the film's atom first); contacts within 1.17 times their covalent radii and 0.7 Å of both atoms' shortest: Nb–Se 6.4 per nm² at 2.62–3.20 Å, Nb–Ba 5.5 per nm² at 3.10–4.25 Å, Sn–Ba 2.7 per nm² at 3.55–4.04 Å", "structure": {"cell_A": [[4.673, 9.347, 0.0], [-9.347, 4.673, 0.0], [0.0, 0.0, 44.8]], "symbols": "Ba Se Ba Se Ba Se Ba Se Ba Se Ba Se Ba Se Ba Se Ba Se Ba Se Ba Se Ba Se Ba Se Ba Se Ba Se Ba Se Ba Se Ba Se Ba Se Ba Se Ba Se Ba Se Ba Se Ba Se Ba Se Ba Se Ba Se Ba Se Ba Se Ba Se Nb Nb Sn Nb Nb Nb Sn Nb Nb Nb Sn Nb Nb Nb Sn Nb Nb Nb Sn Nb Nb Nb Sn Nb Nb Nb Sn Nb Nb Nb Sn Nb Nb Nb Sn Nb Nb Nb Sn Nb Nb Nb Sn Nb Nb Nb Sn Nb Nb Nb Sn Nb Nb Nb Sn Nb Nb Nb Sn Nb Nb Nb Sn Nb Nb Nb Sn Nb Nb Nb Sn Nb Nb Nb Sn Nb Nb Nb Sn Nb", "substrate_atoms": 60, "positions_from_the_learned_potential_A": [[-2.33, 7.01, 7.03], [-4.67, 4.68, 7.0], [-4.67, 4.68, 10.26], [-2.34, 7.02, 10.26], [-2.34, 7.01, 13.58], [-4.67, 4.67, 13.58], [-4.67, 4.67, 16.88], [-2.34, 7.01, 16.88], [-2.36, 6.99, 20.07], [-4.7, 4.66, 20.22], [-4.84, 4.75, 23.55], [-2.35, 6.84, 23.23], [-2.33, 11.69, 7.03], [-4.67, 9.35, 7.0], [-4.67, 9.35, 10.26], [-2.34, 11.69, 10.26], [-2.34, 11.68, 13.58], [-4.67, 9.35, 13.58], [-4.67, 9.35, 16.88], [-2.34, 11.68, 16.88], [-2.34, 11.68, 20.24], [-4.65, 9.35, 20.22], [-4.52, 9.26, 23.57], [-2.33, 11.67, 23.63], [-7.01, 7.01, 7.03], [0.0, 0.01, 7.0], [-9.34, 4.68, 10.26], [-7.01, 7.02, 10.26], [-7.01, 7.01, 13.58], [0.0, 0.0, 13.58], [0.0, 0.0, 16.88], [-7.01, 7.01, 16.88], [-6.99, 7.02, 20.07], [-0.04, 0.03, 20.23], [-0.03, 0.34, 23.43], [-7.0, 7.16, 23.22], [2.34, 7.01, 7.03], [0.0, 4.68, 7.0], [0.0, 4.68, 10.26], [2.34, 7.02, 10.26], [2.34, 7.01, 13.58], [-0.0, 4.67, 13.58], [-0.0, 4.67, 16.88], [2.34, 7.01, 16.88], [2.38, 6.98, 20.2], [-0.0, 4.67, 20.2], [-0.01, 4.66, 23.45], [2.59, 6.96, 23.86], [-2.33, 2.34, 7.03], [0.0, 9.35, 7.0], [0.0, 9.35, 10.26], [-2.34, 2.34, 10.26], [-2.34, 2.34, 13.58], [-0.0, 9.35, 13.58], [-0.0, 9.35, 16.88], [-2.34, 2.34, 16.88], [-2.39, 2.36, 20.19], [0.03, 9.31, 20.23], [0.01, 8.98, 23.43], [-2.61, 2.37, 23.85], [-2.42, 2.93, 37.51], [0.05, 1.7, 37.5], [-0.02, 4.65, 37.8], [-2.36, 5.82, 36.45], [-0.6, 3.49, 35.08], [0.57, 5.82, 35.08], [-3.52, 3.48, 34.94], [-2.35, 5.82, 33.71], [-2.36, 2.91, 32.37], [-0.0, 1.73, 32.37], [-0.01, 4.66, 32.37], [-2.35, 5.82, 31.04], [-0.58, 3.49, 29.67], [0.55, 5.83, 29.67], [-3.49, 3.47, 29.72], [-2.34, 5.83, 28.34], [-2.4, 2.98, 26.69], [0.02, 1.72, 27.16], [-0.01, 4.66, 26.96], [-2.16, 6.29, 25.78], [-0.09, 7.61, 37.51], [2.39, 6.37, 37.5], [2.32, 9.33, 37.8], [-0.02, 10.5, 36.45], [1.74, 8.16, 35.08], [-1.77, 1.15, 35.08], [-1.18, 8.16, 34.94], [-0.02, 10.5, 33.71], [-0.02, 7.58, 32.37], [2.33, 6.4, 32.37], [2.32, 9.33, 32.37], [-0.01, 10.51, 31.04], [1.75, 8.2, 29.63], [-1.78, 1.12, 29.63], [-1.19, 8.17, 29.77], [0.01, 10.5, 28.29], [-0.05, 7.59, 27.17], [2.38, 6.35, 26.69], [2.32, 9.34, 26.79], [0.02, 11.01, 25.71], [-7.1, 5.27, 37.51], [-4.62, 4.03, 37.5], [-4.69, 6.99, 37.8], [-7.03, 8.16, 36.45], [-5.27, 5.83, 35.08], [-4.11, 8.16, 35.08], [-8.19, 5.82, 34.94], [-7.03, 8.16, 33.71], [-7.03, 5.24, 32.37], [-4.68, 4.07, 32.37], [-4.69, 6.99, 32.37], [-7.02, 8.17, 31.04], [-5.26, 5.84, 29.69], [-4.12, 8.15, 29.69], [-8.18, 5.81, 29.77], [-7.03, 8.16, 28.34], [-7.1, 5.23, 27.12], [-4.66, 4.05, 27.18], [-4.69, 6.99, 26.94], [-7.22, 7.69, 25.78], [-4.76, 9.94, 37.51], [-2.29, 8.71, 37.5], [-2.36, 11.66, 37.8], [-4.69, 12.83, 36.45], [-2.93, 10.5, 35.08], [-6.44, 3.48, 35.08], [-5.86, 10.5, 34.94], [-4.69, 12.83, 33.71], [-4.7, 9.92, 32.37], [-2.34, 8.74, 32.37], [-2.35, 11.67, 32.37], [-4.7, 12.82, 31.04], [-2.97, 10.5, 29.74], [-6.41, 3.48, 29.74], [-5.89, 10.51, 29.72], [-4.72, 12.83, 28.29], [-4.72, 9.94, 27.19], [-2.28, 8.76, 27.13], [-2.36, 11.67, 27.15], [-4.72, 12.37, 25.72]], "relaxed_positions_A": [[-2.33, 7.01, 7.03], [-4.67, 4.68, 7.0], [-4.67, 4.68, 10.26], [-2.34, 7.02, 10.26], [-2.34, 7.01, 13.58], [-4.67, 4.67, 13.58], [-4.67, 4.67, 16.88], [-2.34, 7.01, 16.88], [-2.35, 6.99, 20.09], [-4.69, 4.67, 20.18], [-4.86, 4.77, 23.57], [-2.34, 6.85, 23.24], [-2.33, 11.69, 7.03], [-4.67, 9.35, 7.0], [-4.67, 9.35, 10.26], [-2.34, 11.69, 10.26], [-2.34, 11.68, 13.58], [-4.67, 9.35, 13.58], [-4.67, 9.35, 16.88], [-2.34, 11.68, 16.88], [-2.33, 11.68, 20.26], [-4.65, 9.35, 20.18], [-4.47, 9.26, 23.59], [-2.26, 11.64, 23.53], [-7.01, 7.01, 7.03], [0.0, 0.01, 7.0], [-9.34, 4.68, 10.26], [-7.01, 7.02, 10.26], [-7.01, 7.01, 13.58], [0.0, 0.0, 13.58], [0.0, 0.0, 16.88], [-7.01, 7.01, 16.88], [-6.99, 7.03, 20.09], [-0.03, 0.04, 20.21], [-0.05, 0.39, 23.47], [-7.01, 7.17, 23.23], [2.34, 7.01, 7.03], [0.0, 4.68, 7.0], [0.0, 4.68, 10.26], [2.34, 7.02, 10.26], [2.34, 7.01, 13.58], [0.0, 4.67, 13.58], [0.0, 4.67, 16.88], [2.34, 7.01, 16.88], [2.4, 6.97, 20.23], [0.0, 4.67, 20.18], [-0.0, 4.67, 23.47], [2.64, 6.92, 23.79], [-2.33, 2.34, 7.03], [0.0, 9.35, 7.0], [0.0, 9.35, 10.26], [-2.34, 2.34, 10.26], [-2.34, 2.34, 13.58], [0.0, 9.35, 13.58], [0.0, 9.35, 16.88], [-2.34, 2.34, 16.88], [-2.4, 2.37, 20.23], [0.04, 9.3, 20.2], [0.08, 8.94, 23.47], [-2.65, 2.41, 23.78], [-2.44, 2.94, 37.52], [0.04, 1.7, 37.52], [-0.03, 4.66, 37.81], [-2.37, 5.83, 36.47], [-0.61, 3.49, 35.1], [0.56, 5.82, 35.1], [-3.53, 3.49, 34.96], [-2.37, 5.83, 33.73], [-2.37, 2.91, 32.39], [-0.02, 1.73, 32.39], [-0.03, 4.66, 32.39], [-2.34, 5.85, 31.05], [-0.55, 3.49, 29.71], [0.49, 5.83, 29.71], [-3.46, 3.52, 29.73], [-2.34, 5.9, 28.36], [-2.34, 2.98, 26.56], [-0.02, 1.73, 27.22], [-0.02, 4.66, 27.02], [-2.08, 6.37, 25.8], [-0.1, 7.61, 37.52], [2.37, 6.37, 37.52], [2.31, 9.33, 37.81], [-0.03, 10.5, 36.47], [1.73, 8.17, 35.1], [-1.78, 1.15, 35.1], [-1.19, 8.16, 34.96], [-0.03, 10.5, 33.73], [-0.04, 7.58, 32.39], [2.32, 6.41, 32.39], [2.31, 9.33, 32.39], [0.01, 10.57, 31.04], [1.76, 8.19, 29.65], [-1.81, 1.13, 29.65], [-1.2, 8.24, 29.79], [0.03, 10.55, 28.28], [-0.04, 7.59, 27.23], [2.31, 6.36, 26.59], [2.3, 9.35, 26.83], [0.05, 11.14, 25.69], [-7.11, 5.27, 37.52], [-4.64, 4.04, 37.52], [-4.7, 7.0, 37.81], [-7.04, 8.16, 36.47], [-5.28, 5.83, 35.1], [-4.12, 8.16, 35.1], [-8.2, 5.83, 34.96], [-7.04, 8.16, 33.73], [-7.05, 5.25, 32.39], [-4.69, 4.07, 32.39], [-4.7, 7.0, 32.39], [-7.06, 8.13, 31.05], [-5.28, 5.85, 29.68], [-4.13, 8.14, 29.68], [-8.2, 5.76, 29.79], [-7.05, 8.09, 28.36], [-7.06, 5.26, 27.17], [-4.66, 4.03, 27.2], [-4.7, 6.99, 26.93], [-7.3, 7.62, 25.8], [-4.77, 9.95, 37.52], [-2.3, 8.71, 37.52], [-2.37, 11.67, 37.81], [-4.71, 12.84, 36.47], [-2.95, 10.5, 35.1], [-6.45, 3.49, 35.1], [-5.87, 10.5, 34.96], [-4.7, 12.84, 33.73], [-4.71, 9.92, 32.39], [-2.35, 8.74, 32.39], [-2.36, 11.67, 32.39], [-4.74, 12.78, 31.04], [-3.0, 10.54, 29.73], [-6.4, 3.45, 29.73], [-5.95, 10.48, 29.73], [-4.78, 12.79, 28.29], [-4.74, 9.95, 27.22], [-2.35, 8.74, 27.18], [-2.38, 11.67, 27.1], [-4.82, 12.29, 25.73]], "largest_force_eV_per_A": 0.042}, "run_times": ["structure search with the learned potential PET-MAD and D3 (140 atoms): 216 s on 16 vCPUs (AMD EPYC).", "r²SCAN+rVV10 potentials and edges of a bulk crystal in our DFT code (2 atoms): 7 s on 16 vCPUs (Intel Xeon).", "HSE06 band edges of a bulk crystal in our DFT code (2 atoms): 6 s on 16 vCPUs (AMD EPYC).", "r²SCAN+rVV10 relaxation of a slab in our DFT code, 5 runs (60 to 140 atoms): 56 to 1,210 s each on 16 vCPUs (Intel Xeon).", "r²SCAN+rVV10 single point of a slab in our DFT code, 2 runs (140 atoms): 179 to 237 s each on 60 vCPUs (AMD EPYC, Intel Xeon).", "r²SCAN+rVV10 single point of a slab in our DFT code, 3 runs (60 to 80 atoms): 108 to 180 s each on 16 vCPUs (Intel Xeon)."]}